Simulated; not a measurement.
{"material": "P2₁/c Ba₃As₁₄(001) on Pnma GeS(100)", "family": "junctions of semiconductors and insulators", "design": {"substrate": "GeS", "film": "Ba3As14", "fit": 1}, "method": "One abrupt interface between two stoichiometric slabs in vacuum, at 0 K, with the film strained to the substrate. Indices are on the axes of each space group's standard setting. Each crystal was relaxed beforehand in r²SCAN+rVV10 in VASP. The learned potential PET-MAD ranked its faces and endings, and with D3 chose the arrangement, and but for magnetic metals and some other magnets set the film's thinning and inner displacements and each slab's far face, which DFT holds as they are. r²SCAN+rVV10 in our DFT code (PAW, 480 eV, dipole correction) relaxed up to 6 Å on each side of the interface, and the same atoms of each slab alone, for up to three pairs of endings. The values are those of the pair with the highest work of separation less the cost of its two cuts, which is the potential's less what the bare slabs gain in DFT. Band edges are those of the unstrained bulk crystals in HSE06, plus any spin–orbit shift from r²SCAN in VASP, lined up by the atoms' potentials in each slab's middle, and followed to the interface along any field there.", "check_against_measurements": {"summary": "The valence offsets were compared with published measurements on 103 pairs, whatever face was measured, and the conduction offsets on 40, many of them derived from measured gaps. They were 0.91 and 0.93 eV off (root mean square). Half of the valence offsets were within 0.38 eV, but 19 missed by over 1 eV, and the worst by 3.9 eV. Sorted afterwards, those with a face that is said to be made neutral by a partly filled plane, or with a warning of a field, did no better than predicting no change, and those with a gap of over 6 eV were about 1.2 eV off. The work and the dipole are unchecked. About a fifth of the library was added after this comparison: most of its magnets, ordered alloys and semimetals, every crystal of over 24 atoms, and those with Pr, Nd or a noble gas.", "properties": {"valence offset": {"bar": "missed, with a mean error in a change of 0.92 eV, against a bar of 0.35 and 1.76 for predicting no change", "least_change_taken_as_resolved": "0.95 eV"}, "conduction offset": {"bar": "missed, with a mean error in a change of 0.70 eV, against a bar of 0.35 and 1.42 for predicting no change", "least_change_taken_as_resolved": "0.95 eV"}}}, "warnings": ["Only those faces of Ba₃As₁₄ that have small cells were tried, so it may have one of lower energy.", "Nothing tests how far the two crystals would react in time, or whether this interface could be grown. Other faces, endings or oxygen contents can give very different values."], "caution": "Some of these results are doubtful; see the notes after them.", "substrate": {"formula": "GeS", "space_group": "Pnma", "lattice_lengths_A": [10.519, 3.602, 4.409], "face": "(100)", "cells_in_the_ending": 1, "outer_planes_before_relaxing": "GeS, GeS at 2.5 Å", "on_the_relaxed_bare_face": "each element's outermost atom lies at a depth of 0.0 Å for Ge and 0.3 Å for S", "hse06_gap_eV": 1.69, "r2scan_rvv10_gap_without_spin_orbit_coupling_eV": 1.3, "spin_orbit_coupling_included": true, "bare_ionisation_energy_eV": 5.16, "bare_electron_affinity_eV": 3.47}, "film": {"formula": "Ba3As14", "space_group": "P2_1/c", "lattice_lengths_A": [6.878, 13.681, 12.175], "face": "(001)", "cells_in_the_ending": 1, "outer_planes_before_relaxing": "As₂, As₂ at 0.5 Å, As at 1.5 Å, BaAs at 2.4 Å (the cut goes through a plane of BaAs₃, and leaves it partly filled, with As₂)", "on_the_relaxed_bare_face": "each element's outermost atom lies at a depth of 0.0 Å for As and 2.6 Å for Ba", "note": "The lattice lengths are the unstrained crystal's, and the bare levels the strained film's.", "hse06_gap_eV": 1.76, "r2scan_rvv10_gap_without_spin_orbit_coupling_eV": 1.4, "spin_orbit_coupling_included": true, "bare_ionisation_energy_eV": 5.85, "bare_electron_affinity_eV": 4.09}, "fit": "1 cell of Ba₃As₁₄(001) on 6 of GeS(100), with [100] along [010], in 95.3 Å² and 205 atoms; the film is strained by +4.7% and −3.3% in the plane and −0.3% along its normal", "values": {"valence_offset_eV": -1.14, "conduction_offset_eV": -1.07, "work_of_separation_J_per_m2": 0.18, "shortest_distance_across_A": 3.24, "interface_dipole_eV": -0.45, "alignment": "staggered (type II), with the lower conduction edge in Ba₃As₁₄ and the higher valence edge in GeS"}, "standard_errors": {}, "definitions": {"valence_offset_eV": "The film's valence edge less the substrate's.", "conduction_offset_eV": "The film's conduction edge less the substrate's.", "work_of_separation_J_per_m2": "The energy to part the interface into two relaxed slabs, with the film still strained.", "shortest_distance_across_A": "The shortest distance between an atom of the substrate and one of the film.", "interface_dipole_eV": "How far joining raises the film's levels against the substrate's, from where a common vacuum level puts them."}, "search": ["the learned potential PET-MAD, with D3's dispersion, relaxed 32 placings, and has a work of separation of 0.19 J/m² for this one", "GeS ends, before relaxing and in one cell of its face, in GeS, GeS at 2.5 Å", "Ba₃As₁₄ ends, before relaxing and in one cell of its face, in As₂, As₂ at 0.5 Å, As at 1.5 Å, BaAs at 2.4 Å (the cut goes through a plane of BaAs₃, and leaves it partly filled, with As₂)"], "other_endings": [], "bonding": "shortest distance across 3.24 Å (As–Ge, the film's atom first); contacts within 1.17 times their covalent radii and 0.7 Å of both atoms' shortest: none", "structure": {"cell_A": [[7.204, 0.0, 0.0], [0.0, 13.228, 0.0], [0.0, 0.0, 67.2]], "symbols": "Ge S S Ge Ge S S Ge Ge S S Ge Ge S S Ge Ge S S Ge Ge S S Ge Ge S S Ge Ge S S Ge Ge S S Ge Ge S S Ge Ge S S Ge Ge S S Ge Ge S S Ge Ge S S Ge Ge S S Ge Ge S S Ge Ge S S Ge Ge S S Ge Ge S S Ge Ge S S Ge Ge S S Ge Ge S S Ge Ge S S Ge Ge S S Ge Ge S S Ge Ge S S Ge Ge S S Ge Ge S S Ge Ge S S Ge Ge S S Ge As As As As As Ba As As Ba As As Ba As As As As As As As As As As Ba As As Ba As As Ba As As As As As As As As As As Ba As As Ba As As Ba As As As As As As As As As As Ba As As Ba As As Ba As As As As As As As As As As Ba As As Ba As As Ba As As As As As", "substrate_atoms": 120, "positions_from_the_learned_potential_A": [[2.7, 2.65, 6.53], [0.9, 4.25, 6.84], [2.7, 2.06, 8.87], [0.9, 0.46, 9.17], [2.7, 3.83, 11.89], [0.9, 2.24, 12.19], [2.7, 0.03, 14.26], [0.9, 1.63, 14.55], [2.7, 2.78, 17.15], [0.9, 4.38, 17.45], [2.7, 2.17, 19.52], [0.9, 0.58, 19.81], [2.7, 3.83, 22.41], [0.9, 2.24, 22.71], [2.7, 0.03, 24.77], [0.9, 1.63, 25.07], [2.71, 2.68, 27.75], [0.91, 4.28, 28.03], [2.68, 2.13, 30.11], [0.91, 0.5, 30.42], [2.7, 7.06, 6.53], [0.9, 8.66, 6.84], [2.7, 6.47, 8.87], [0.9, 4.87, 9.17], [2.7, 8.24, 11.89], [0.9, 6.64, 12.19], [2.7, 4.44, 14.26], [0.9, 6.03, 14.55], [2.7, 7.19, 17.15], [0.9, 8.79, 17.45], [2.7, 6.58, 19.52], [0.9, 4.99, 19.81], [2.7, 8.24, 22.41], [0.9, 6.64, 22.71], [2.7, 4.44, 24.77], [0.9, 6.03, 25.07], [2.71, 7.09, 27.82], [0.91, 8.7, 28.11], [2.72, 6.46, 30.15], [0.94, 4.83, 30.43], [2.7, 11.46, 6.53], [0.9, 13.07, 6.84], [2.7, 10.87, 8.87], [0.9, 9.28, 9.17], [2.7, 12.65, 11.89], [0.9, 11.05, 12.19], [2.7, 8.85, 14.26], [0.9, 10.44, 14.55], [2.7, 11.6, 17.15], [0.9, 13.2, 17.45], [2.7, 10.99, 19.52], [0.9, 9.4, 19.81], [2.7, 12.65, 22.41], [0.9, 11.05, 22.71], [2.7, 8.85, 24.77], [0.9, 10.44, 25.07], [2.72, 11.51, 27.81], [0.91, 13.1, 28.09], [2.71, 10.9, 30.14], [0.91, 9.29, 30.46], [6.3, 2.65, 6.53], [4.5, 4.25, 6.84], [6.31, 2.06, 8.87], [4.51, 0.46, 9.17], [6.3, 3.83, 11.89], [4.5, 2.24, 12.19], [6.3, 0.03, 14.26], [4.5, 1.63, 14.55], [6.3, 2.78, 17.15], [4.5, 4.38, 17.45], [6.3, 2.17, 19.52], [4.5, 0.58, 19.81], [6.3, 3.83, 22.41], [4.5, 2.24, 22.71], [6.3, 0.03, 24.77], [4.5, 1.63, 25.07], [6.32, 2.69, 27.73], [4.51, 4.29, 28.01], [6.32, 2.1, 30.08], [4.49, 0.56, 30.49], [6.3, 7.06, 6.53], [4.5, 8.66, 6.84], [6.31, 6.47, 8.87], [4.51, 4.87, 9.17], [6.3, 8.24, 11.89], [4.5, 6.64, 12.19], [6.3, 4.44, 14.26], [4.5, 6.03, 14.55], [6.3, 7.19, 17.15], [4.5, 8.79, 17.45], [6.3, 6.58, 19.52], [4.5, 4.99, 19.81], [6.3, 8.24, 22.41], [4.5, 6.64, 22.71], [6.3, 4.44, 24.77], [4.5, 6.03, 25.07], [6.32, 7.08, 27.83], [4.52, 8.69, 28.12], [6.33, 6.45, 30.16], [4.52, 4.84, 30.4], [6.3, 11.46, 6.53], [4.5, 13.07, 6.84], [6.31, 10.87, 8.87], [4.51, 9.28, 9.17], [6.3, 12.65, 11.89], [4.5, 11.05, 12.19], [6.3, 8.85, 14.26], [4.5, 10.44, 14.55], [6.3, 11.6, 17.15], [4.5, 13.2, 17.45], [6.3, 10.99, 19.52], [4.5, 9.4, 19.81], [6.3, 12.65, 22.41], [4.5, 11.05, 22.71], [6.3, 8.85, 24.77], [4.5, 10.44, 25.07], [6.3, 11.51, 27.81], [4.51, 13.1, 28.07], [6.31, 10.9, 30.15], [4.51, 9.29, 30.46], [6.75, 10.03, 60.38], [5.25, 8.25, 60.67], [1.52, 6.82, 60.09], [6.49, 6.15, 60.4], [1.15, 8.94, 58.95], [4.34, 10.28, 58.13], [5.29, 7.02, 58.41], [6.88, 8.22, 57.11], [2.3, 5.93, 57.04], [4.43, 3.31, 56.68], [6.01, 4.83, 55.71], [7.11, 1.43, 55.29], [2.97, 8.79, 55.57], [1.4, 10.6, 55.56], [5.07, 11.81, 55.18], [2.8, 12.61, 55.09], [3.02, 2.96, 54.71], [4.7, 9.62, 54.12], [4.86, 5.98, 53.79], [2.62, 5.11, 53.67], [6.31, 4.02, 53.31], [4.76, 2.2, 53.22], [0.63, 7.97, 53.26], [1.67, 11.47, 53.19], [3.27, 10.02, 52.18], [5.65, 12.49, 51.93], [0.82, 1.73, 51.67], [2.44, 0.29, 50.66], [3.46, 3.77, 50.6], [6.55, 9.55, 50.63], [4.98, 7.73, 50.54], [1.48, 6.64, 50.18], [6.44, 5.78, 50.04], [6.62, 2.16, 49.71], [1.09, 8.78, 49.13], [1.28, 12.39, 48.78], [6.24, 0.02, 48.66], [2.72, 1.13, 48.28], [1.16, 2.95, 48.21], [4.25, 10.4, 48.23], [5.29, 6.9, 48.17], [6.9, 8.35, 47.16], [2.07, 5.88, 46.9], [4.45, 3.41, 46.65], [6.04, 4.87, 45.64], [7.09, 1.37, 45.58], [2.96, 8.82, 45.61], [1.4, 10.64, 45.53], [5.1, 11.73, 45.16], [2.85, 12.59, 45.04], [3.05, 2.97, 44.69], [4.7, 9.59, 44.1], [4.89, 5.98, 43.75], [2.65, 5.11, 43.63], [6.35, 4.02, 43.27], [4.79, 2.2, 43.18], [0.67, 7.97, 43.22], [1.7, 11.47, 43.15], [3.3, 10.02, 42.14], [5.68, 12.49, 41.89], [0.85, 1.73, 41.63], [2.47, 0.29, 40.62], [3.5, 3.77, 40.56], [6.58, 9.55, 40.59], [5.02, 7.73, 40.5], [1.51, 6.64, 40.14], [6.45, 5.79, 39.89], [6.63, 2.15, 39.7], [1.12, 8.81, 39.11], [1.33, 12.38, 38.72], [6.26, 13.18, 38.65], [2.72, 1.16, 38.25], [1.16, 3.0, 38.25], [4.22, 10.35, 38.55], [5.33, 7.02, 38.04], [6.94, 8.53, 37.13], [1.84, 5.87, 36.8], [4.39, 3.5, 36.75], [5.97, 4.82, 35.55], [6.97, 1.51, 35.75], [3.0, 2.83, 34.81], [4.79, 5.75, 33.57], [2.57, 4.95, 33.72], [6.18, 3.72, 33.27], [4.71, 1.85, 33.41]], "relaxed_positions_A": [[2.7, 2.65, 6.53], [0.9, 4.25, 6.84], [2.7, 2.06, 8.87], [0.9, 0.46, 9.17], [2.7, 3.83, 11.89], [0.9, 2.24, 12.19], [2.7, 0.03, 14.26], [0.9, 1.63, 14.55], [2.7, 2.78, 17.15], [0.9, 4.38, 17.45], [2.7, 2.17, 19.52], [0.9, 0.58, 19.81], [2.7, 3.83, 22.41], [0.9, 2.24, 22.71], [2.7, 0.03, 24.77], [0.9, 1.63, 25.07], [2.7, 2.7, 27.72], [0.9, 4.31, 28.01], [2.69, 2.14, 30.08], [0.9, 0.55, 30.39], [2.7, 7.06, 6.53], [0.9, 8.66, 6.84], [2.7, 6.47, 8.87], [0.9, 4.87, 9.17], [2.7, 8.24, 11.89], [0.9, 6.64, 12.19], [2.7, 4.44, 14.26], [0.9, 6.03, 14.55], [2.7, 7.19, 17.15], [0.9, 8.79, 17.45], [2.7, 6.58, 19.52], [0.9, 4.99, 19.81], [2.7, 8.24, 22.41], [0.9, 6.64, 22.71], [2.7, 4.44, 24.77], [0.9, 6.03, 25.07], [2.7, 7.11, 27.78], [0.9, 8.71, 28.08], [2.7, 6.47, 30.12], [0.9, 4.86, 30.38], [2.7, 11.46, 6.53], [0.9, 13.07, 6.84], [2.7, 10.87, 8.87], [0.9, 9.28, 9.17], [2.7, 12.65, 11.89], [0.9, 11.05, 12.19], [2.7, 8.85, 14.26], [0.9, 10.44, 14.55], [2.7, 11.6, 17.15], [0.9, 13.2, 17.45], [2.7, 10.99, 19.52], [0.9, 9.4, 19.81], [2.7, 12.65, 22.41], [0.9, 11.05, 22.71], [2.7, 8.85, 24.77], [0.9, 10.44, 25.07], [2.71, 11.52, 27.78], [0.9, 13.12, 28.08], [2.7, 10.9, 30.14], [0.9, 9.3, 30.41], [6.3, 2.65, 6.53], [4.5, 4.25, 6.84], [6.31, 2.06, 8.87], [4.51, 0.46, 9.17], [6.3, 3.83, 11.89], [4.5, 2.24, 12.19], [6.3, 0.03, 14.26], [4.5, 1.63, 14.55], [6.3, 2.78, 17.15], [4.5, 4.38, 17.45], [6.3, 2.17, 19.52], [4.5, 0.58, 19.81], [6.3, 3.83, 22.41], [4.5, 2.24, 22.71], [6.3, 0.03, 24.77], [4.5, 1.63, 25.07], [6.31, 2.71, 27.7], [4.5, 4.3, 27.98], [6.31, 2.12, 30.06], [4.49, 0.55, 30.42], [6.3, 7.06, 6.53], [4.5, 8.66, 6.84], [6.31, 6.47, 8.87], [4.51, 4.87, 9.17], [6.3, 8.24, 11.89], [4.5, 6.64, 12.19], [6.3, 4.44, 14.26], [4.5, 6.03, 14.55], [6.3, 7.19, 17.15], [4.5, 8.79, 17.45], [6.3, 6.58, 19.52], [4.5, 4.99, 19.81], [6.3, 8.24, 22.41], [4.5, 6.64, 22.71], [6.3, 4.44, 24.77], [4.5, 6.03, 25.07], [6.31, 7.1, 27.79], [4.5, 8.71, 28.08], [6.3, 6.47, 30.12], [4.49, 4.85, 30.34], [6.3, 11.46, 6.53], [4.5, 13.07, 6.84], [6.31, 10.87, 8.87], [4.51, 9.28, 9.17], [6.3, 12.65, 11.89], [4.5, 11.05, 12.19], [6.3, 8.85, 14.26], [4.5, 10.44, 14.55], [6.3, 11.6, 17.15], [4.5, 13.2, 17.45], [6.3, 10.99, 19.52], [4.5, 9.4, 19.81], [6.3, 12.65, 22.41], [4.5, 11.05, 22.71], [6.3, 8.85, 24.77], [4.5, 10.44, 25.07], [6.29, 11.53, 27.79], [4.5, 13.13, 28.05], [6.3, 10.9, 30.14], [4.5, 9.3, 30.41], [6.77, 10.04, 60.35], [5.26, 8.26, 60.65], [1.53, 6.84, 60.07], [6.5, 6.16, 60.37], [1.16, 8.95, 58.93], [4.35, 10.29, 58.11], [5.3, 7.03, 58.38], [6.89, 8.23, 57.09], [2.32, 5.94, 57.01], [4.44, 3.32, 56.65], [6.02, 4.84, 55.69], [7.12, 1.44, 55.26], [2.98, 8.8, 55.55], [1.41, 10.61, 55.54], [5.08, 11.82, 55.15], [2.81, 12.62, 55.07], [3.03, 2.97, 54.69], [4.72, 9.63, 54.1], [4.87, 5.99, 53.77], [2.63, 5.12, 53.65], [6.33, 4.03, 53.29], [4.77, 2.21, 53.2], [0.65, 7.98, 53.24], [1.68, 11.48, 53.17], [3.28, 10.03, 52.16], [5.66, 12.5, 51.9], [0.83, 1.74, 51.65], [2.45, 0.3, 50.63], [3.48, 3.78, 50.58], [6.56, 9.56, 50.61], [5.0, 7.74, 50.52], [1.49, 6.65, 50.15], [6.45, 5.79, 50.02], [6.63, 2.17, 49.69], [1.1, 8.79, 49.1], [1.3, 12.4, 48.76], [6.25, 0.03, 48.63], [2.73, 1.14, 48.26], [1.17, 2.96, 48.19], [4.27, 10.41, 48.2], [5.3, 6.91, 48.14], [6.91, 8.36, 47.14], [2.08, 5.89, 46.88], [4.46, 3.42, 46.63], [6.06, 4.88, 45.61], [7.1, 1.38, 45.56], [2.98, 8.83, 45.59], [1.42, 10.65, 45.5], [5.12, 11.74, 45.13], [2.87, 12.6, 45.01], [3.06, 2.98, 44.67], [4.72, 9.6, 44.08], [4.91, 5.99, 43.73], [2.66, 5.12, 43.61], [6.36, 4.03, 43.25], [4.8, 2.21, 43.16], [0.68, 7.98, 43.2], [1.71, 11.48, 43.13], [3.32, 10.03, 42.12], [5.7, 12.5, 41.86], [0.86, 1.74, 41.61], [2.48, 0.3, 40.59], [3.51, 3.78, 40.54], [6.59, 9.56, 40.57], [5.03, 7.74, 40.48], [1.52, 6.65, 40.11], [6.47, 5.82, 39.86], [6.64, 2.14, 39.66], [1.15, 8.82, 39.12], [1.33, 12.39, 38.71], [6.27, 13.18, 38.63], [2.74, 1.16, 38.22], [1.19, 3.0, 38.23], [4.24, 10.36, 38.49], [5.4, 7.01, 37.98], [7.0, 8.56, 37.12], [1.9, 5.85, 36.69], [4.39, 3.48, 36.77], [5.96, 4.86, 35.59], [6.99, 1.55, 35.65], [2.99, 2.83, 34.82], [4.76, 5.8, 33.63], [2.56, 4.91, 33.67], [6.15, 3.77, 33.25], [4.68, 1.91, 33.36]], "largest_force_eV_per_A": 0.021}, "notes_on_the_results": {"warnings": ["Alone, the slab of Ba₃As₁₄ has states deep in its gap, as a face that isn't fully reconstructed does. Its bare levels, the dipole and the work may therefore be far from a real surface's, and so may the line-up where the crystals hardly bond.", "Alone, the slab of Ba₃As₁₄ has rearranged, moving an atom of As by 1.7 Å. Its bare levels are that slab's, and the work is measured against it."]}, "run_times": ["structure search with the learned potential PET-MAD and D3 (205 atoms): 410 s on 16 vCPUs (AMD EPYC).", "r²SCAN+rVV10 potentials and edges of a bulk crystal in our DFT code, 2 runs (8 to 34 atoms): 6 to 16 s each on 16 vCPUs (AMD EPYC, Intel Xeon).", "HSE06 band edges of a bulk crystal in our DFT code (8 atoms): 6 s on 16 vCPUs (AMD EPYC).", "HSE06 band edges of a bulk crystal in our DFT code (34 atoms): 66 s on 60 vCPUs (Intel Xeon).", "r²SCAN+rVV10 relaxation of a slab in our DFT code, 3 runs (85 to 205 atoms): 98 to 892 s each on 16 vCPUs (AMD EPYC, Intel Xeon).", "r²SCAN+rVV10 single point of a slab in our DFT code (205 atoms): 234 s on 60 vCPUs (AMD EPYC).", "r²SCAN+rVV10 single point of a slab in our DFT code, 2 runs (85 to 120 atoms): 91 to 183 s each on 16 vCPUs (AMD EPYC)."]}